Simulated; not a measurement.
{"formula": "Fr2SnO3", "space_group": "Cmcm", "property": "Bader charges", "method": {"name": "r²SCAN, with Bader's analysis of the density", "program": "our DFT code", "known_error": "In our tests on over 100 crystals, our DFT code's and VASP's mean charges of an element differed by 0.01 e in the median, and by about 0.3 e at most, in perchlorates, where our DFT code's match a calculation with all the electrons."}, "notes": ["A Bader charge is not an oxidation state: in a salt it's usually smaller, and in an alloy it also counts how the atoms share the space.", "Our own script averages the atoms' charges, and gives any maximum of the density on a bond between two like atoms of a non-metal or metalloid to those atoms.", "The values leave out spin–orbit coupling.", "The remaining notes are on the crystal's structure and ground state.", "Nearly all the compounds of Fr from which the hull is built are copies of like elements' compounds, so a missing competing phase is likelier than usual.", "The gap in r²SCAN is typically 20 to 30% too narrow, by our tests."], "values": {"mean_charges_e": {"Fr": 0.85, "Sn": 2.36, "O": -1.35}, "mean_basin_volumes_Å3": {"Fr": 35.8, "Sn": 12.3, "O": 17.1}}, "structure": {"cell": {"a": 11.582, "b": 7.971, "c": 5.867}, "sites": [["Fr", "8g", 0.1618, 0.1495, 0.25], ["Sn", "4c", 0, 0.5807, 0.25], ["O", "4c", 0, 0.8255, 0.25], ["O", "8e", 0.3853, 0, 0]], "relaxed_in": "r²SCAN", "starting_structure": "a guess, made by putting other elements into another crystal's structure, with its cell estimated from like compounds, by learned potentials and a fit to DFT's volumes"}, "ground_state": {"method": "r²SCAN", "program": "our DFT code", "energy_above_hull_meV_per_atom": 0, "magnetic_order": "none"}, "run_times": {"this_property": ["Our DFT code, r²SCAN single point with Bader charges (12 atoms, 160 k-points): 40 s on 4 vCPUs (Intel Xeon)."]}}